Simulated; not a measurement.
{"formula": "Ni12GeSi3", "space_group": "P4/mmm", "property": "orbital make-up of the electronic states", "method": {"name": "r²SCAN, with Löwdin's projections of the states", "program": "our DFT code", "known_error": "In our tests on 61 crystals, our DFT code and VASP agreed within 0.05 eV on a centre and 1 point on a share nine times in ten, but another choice of orbitals often changes a share by 10 to 60% of itself, and typically moves a centre by 0.1 eV, or by 0.3 for an early metal's d and 0.7 for a metal's p."}, "notes": ["Our DFT code projects the states on free atoms' orbitals, made orthogonal by Löwdin's method, and our own script averages over energy, so counts and shares are approximate.", "A shell's centre is the mean energy of the middle 80% of its filled states, over all its element's atoms, and its marks are the means around their 10% and 90% points. Its count includes its share of the bonds, so a formally empty shell has one too.", "Energies are from the Fermi level, and states are counted down to −12 eV, or −17 for Ge 4s, Ge 4p and Si 3p. A shell may have gaps between its marks, so its centre is a mean and needn't be a level. Weight in a distant band can pull a mark far out, and the centre too.", "Densities of states are of both spins, and are converged to about 5%, except beside narrow peaks and in dips. Those at the Fermi level are averaged over about 0.1 eV, so beside a steep edge they take in its tail.", "The rest of the states lies in shells that aren't named, such as most elements' outer s, or in no orbital, as between the atoms. Most metals' empty p shells aren't projected on, so their neighbours' counts and shares take in part of that weight."], "values": {"filled_shells": {"Ni 3d": {"electrons_per_atom": 8.9, "centre_eV": -2.14, "lower_mark_eV": -4.3, "upper_mark_eV": -0.7}, "Ge 4s": {"electrons_per_atom": 1.5, "centre_eV": -9.84, "lower_mark_eV": -11.9, "upper_mark_eV": -3.2}, "Ge 4p": {"electrons_per_atom": 3.0, "centre_eV": -5.03, "lower_mark_eV": -7.6, "upper_mark_eV": -2.4}, "Si 3p": {"electrons_per_atom": 3.0, "centre_eV": -5.13, "lower_mark_eV": -7.6, "upper_mark_eV": -2.4}}, "states_at_the_fermi_level_per_eV_per_atom": 0.51, "mean_states_per_eV_per_atom_in_ranges_from_the_fermi_level": {"−1.5 to 0 eV": 1.86, "−0.3 to 0 eV": 0.93, "0 to 0.3 eV": 0.26, "0 to 1.5 eV": 0.43}, "shares_at_the_fermi_level_percent": {"Ni 3d": 97, "Si 3p": 2, "Ge 4p": 1, "the rest": 1}, "states_at_the_fermi_level_per_eV_per_atom_of_its_element": {"Ni 3d": 0.66, "Ge 4s": 0.0, "Ge 4p": 0.058, "Si 3p": 0.051}}, "structure": {"cell": {"a": 3.482, "c": 13.927}, "sites": [["Ni", "1a", 0, 0, 0], ["Ni", "1b", 0, 0, 0.5], ["Ni", "2g", 0, 0, 0.2527], ["Ni", "4i", 0, 0.5, 0.1297], ["Ni", "4i", 0, 0.5, 0.3763], ["Ge", "1c", 0.5, 0.5, 0], ["Si", "1d", 0.5, 0.5, 0.5], ["Si", "2h", 0.5, 0.5, 0.2524]], "relaxed_in": "r²SCAN", "starting_structure": "a guess, made by putting other elements into another crystal's structure, and relaxing or resizing it with learned potentials"}, "ground_state": {"method": "r²SCAN", "program": "our DFT code", "energy_above_hull_meV_per_atom": 1, "magnetic_order": "none"}, "notes_on_the_results": {"notes": ["Within 1.5 eV of the Fermi level the density of states, per eV and atom and averaged over about 0.1 eV, is highest (3.40) at −1.25 eV. It stays above half of that from −1.68 to −0.73 eV, which reaches beyond those 1.5 eV. Within 1.5 eV of the Fermi level it is lowest (0.21) at +0.20 eV."]}, "run_times": {"this_property": ["Our DFT code, r²SCAN single point with density of states (16 atoms, 300 k-points, 1,805-point k-mesh for the density of states): 29 s on 16 vCPUs (AMD EPYC)."]}}